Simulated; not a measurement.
{"material": "amorphous Si₇₉Y₈Sr₇Al₆ oxide", "family": "silicate, aluminate and oxynitride glasses", "design": {"Al": 6, "Mg": 0, "Sr": 7, "La": 0, "Y": 8, "Sc": 0, "Ta": 0, "Ti": 0, "nitrogen": 0}, "nominal_atomic_percent": {"Si": 27.62, "Y": 2.8, "Sr": 2.45, "Al": 2.1, "O": 65.03}, "method": "One small cell of this glass, which a learned potential quenched from the melt. r²SCAN in the DFT code relaxed the atoms without spin, in a cell whose volume the potential had set, and HSE06 was run on the result. A gap lies between a cell's highest filled and lowest empty levels at Γ, so tail and defect states count. The formation energy is from the elements' crystals and O₂ and N₂ molecules, with no correction. The quench is many orders of magnitude faster than any real melt's, and the glass has no hydrogen or pores, so a deposited film may be denser or lighter. This composition may crystallise or unmix when it is really melted.", "check_against_measurements": "None of these values has been checked against measurements.", "atoms_in_the_cell": {"Al": 2, "O": 52, "Si": 22, "Sr": 2, "Y": 2}, "shows_crystalline_order": false, "formation_energy_ev_per_atom": -2.992, "r2scan_gap_ev": 4.683, "hse06_gap_ev": 5.752, "relaxation": {"converged": true, "steps": 8, "energy_change_ev": -0.111, "largest_force_left_ev_per_angstrom": 0.039}, "structure_from_the_learned_potential": {"cubic_cell_side_angstrom": 10.569, "positions_angstrom": {"Al": [[10.3, 7.551, 8.761], [10.07, 5.466, 5.993]], "O": [[10.274, 0.718, 0.09], [0.407, 8.968, 9.478], [9.004, 10.187, 3.576], [5.857, 3.377, 1.912], [6.593, 6.257, 3.655], [9.88, 7.001, 6.959], [0.743, 2.079, 6.791], [4.728, 5.209, 8.155], [9.605, 5.339, 10.324], [3.734, 1.516, 0.035], [8.011, 0.806, 5.791], [10.366, 9.157, 1.524], [8.608, 7.684, 9.245], [0.92, 6.262, 8.976], [6.055, 8.211, 1.959], [7.597, 9.865, 8.093], [6.241, 0.568, 10.563], [7.112, 5.23, 9.064], [0.513, 9.156, 6.513], [2.063, 10.089, 0.615], [4.603, 10.053, 1.435], [4.661, 0.114, 8.521], [5.824, 10.039, 6.204], [6.339, 7.505, 7.874], [10.447, 7.645, 4.438], [8.386, 8.83, 5.825], [5.578, 2.636, 9.157], [1.875, 6.324, 2.894], [2.319, 8.124, 4.863], [6.693, 5.424, 6.383], [2.852, 3.89, 2.661], [4.666, 2.287, 3.903], [2.104, 2.592, 4.682], [3.832, 5.611, 0.998], [6.667, 3.792, 4.542], [7.198, 5.909, 1.007], [7.385, 1.69, 3.378], [1.364, 4.825, 0.705], [3.193, 9.982, 6.499], [0.709, 3.62, 8.953], [8.806, 5.437, 4.809], [7.861, 3.488, 0.189], [1.171, 5.625, 5.384], [2.778, 1.224, 2.465], [6.261, 8.687, 10.11], [8.498, 7.712, 2.528], [9.029, 2.079, 8.382], [7.772, 9.986, 1.316], [9.661, 4.102, 6.952], [9.964, 1.905, 4.456], [1.351, 0.177, 4.829], [4.53, 1.836, 6.598]], "Si": [[8.59, 1.027, 4.243], [4.531, 0.267, 6.892], [0.493, 9.895, 0.211], [6.134, 5.906, 7.863], [1.373, 6.88, 4.338], [7.225, 5.309, 4.811], [8.933, 9.249, 2.234], [3.134, 2.494, 3.383], [0.579, 4.999, 9.889], [7.422, 9.981, 6.465], [3.284, 0.388, 1.163], [10.277, 2.904, 7.823], [0.845, 1.667, 5.187], [2.509, 5.237, 1.807], [8.054, 5.035, 10.441], [1.91, 9.481, 5.682], [5.037, 1.209, 9.655], [7.056, 7.007, 2.271], [7.247, 8.425, 8.887], [6.134, 2.784, 3.349], [9.896, 8.234, 5.861], [6.127, 9.553, 0.928]], "Sr": [[3.046, 3.742, 6.973], [6.948, 2.88, 7.06]], "Y": [[5.291, 4.323, 0.112], [8.337, 1.416, 10.365]]}}, "structure_relaxed_by_dft": {"cubic_cell_side_angstrom": 10.569, "positions_angstrom": {"Al": [[10.31, 7.54, 8.782], [10.104, 5.476, 5.978]], "O": [[10.292, 0.715, 0.073], [0.45, 8.947, 9.488], [9.022, 10.197, 3.568], [5.851, 3.369, 1.968], [6.629, 6.208, 3.621], [9.868, 7.006, 6.957], [0.729, 2.081, 6.797], [4.797, 5.155, 7.966], [9.599, 5.351, 10.314], [3.735, 1.482, 0.049], [7.997, 0.774, 5.803], [10.355, 9.149, 1.51], [8.618, 7.722, 9.259], [0.918, 6.226, 8.95], [6.045, 8.191, 1.963], [7.592, 9.856, 8.08], [6.245, 0.556, 10.553], [7.112, 5.272, 9.045], [0.489, 9.166, 6.503], [2.074, 10.068, 0.653], [4.623, 10.067, 1.482], [4.669, 0.11, 8.517], [5.801, 10.028, 6.188], [6.339, 7.528, 7.861], [10.439, 7.639, 4.45], [8.353, 8.8, 5.804], [5.539, 2.632, 9.179], [1.881, 6.357, 2.866], [2.307, 8.153, 4.835], [6.826, 5.496, 6.352], [2.835, 3.905, 2.675], [4.639, 2.348, 3.957], [2.071, 2.597, 4.683], [3.83, 5.574, 0.979], [6.699, 3.785, 4.581], [7.207, 5.923, 0.99], [7.345, 1.665, 3.42], [1.354, 4.822, 0.709], [3.159, 9.999, 6.506], [0.686, 3.576, 9.001], [8.879, 5.386, 4.749], [7.807, 3.517, 0.161], [1.204, 5.651, 5.365], [2.795, 1.228, 2.482], [6.256, 8.675, 10.119], [8.499, 7.713, 2.53], [8.993, 2.105, 8.371], [7.763, 9.987, 1.339], [9.702, 4.139, 6.975], [9.927, 1.915, 4.489], [1.325, 0.189, 4.818], [4.535, 1.824, 6.605]], "Si": [[8.571, 1.009, 4.263], [4.515, 0.253, 6.898], [0.508, 9.886, 0.219], [6.177, 5.929, 7.801], [1.37, 6.898, 4.309], [7.298, 5.301, 4.784], [8.933, 9.243, 2.231], [3.12, 2.509, 3.393], [0.563, 4.987, 9.89], [7.395, 9.953, 6.464], [3.294, 0.374, 1.189], [10.267, 2.911, 7.838], [0.818, 1.673, 5.193], [2.506, 5.242, 1.797], [8.05, 5.059, 10.416], [1.885, 9.493, 5.672], [5.031, 1.19, 9.668], [7.066, 7.009, 2.264], [7.238, 8.432, 8.891], [6.12, 2.791, 3.401], [9.877, 8.234, 5.862], [6.124, 9.547, 0.938]], "Sr": [[3.07, 3.748, 6.942], [6.881, 2.906, 7.116]], "Y": [[5.334, 4.295, 0.161], [8.345, 1.424, 10.381]]}}, "run_times": ["a learned potential's quench at 7 K/ps in LAMMPS, 4 melts to a run, 4 runs (398 to 401 atoms): 3,019 to 4,697 s each on 4 vCPUs (AMD EPYC, Intel Xeon).", "a learned potential's quench of 6 small cells in LAMMPS (80 atoms): 250 s on 4 vCPUs (AMD EPYC).", "r²SCAN relaxation, 6 runs (80 atoms): 31 to 130 s each on 16 vCPUs (AMD EPYC, Intel Xeon).", "r²SCAN single point, 6 runs (80 atoms): 6 to 15 s each on 16 vCPUs (AMD EPYC, Intel Xeon).", "HSE06 single point, 6 runs (80 atoms): 18 to 25 s each on 16 vCPUs (AMD EPYC, Intel Xeon)."]}